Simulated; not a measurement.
{"property": "nucleation of a metal on a surface: a small cluster, flat against heaped", "metal": "Pd", "atoms": 3, "substrate": "W(110), with half a layer of O in threefold hollows (2×1)", "series": ["Pd clusters on W(110), with half a layer of O in threefold hollows (2×1), by the number of atoms", "Clusters of 3 atoms on W(110), with half a layer of O in threefold hollows (2×1), by the metal", "Clusters of 3 Pd atoms, by the substrate"], "slab": "The slab was cut from the bulk crystal, with 4 atomic layers. The lowest 2 are held at the bulk's places. Its cell has 72 atoms.", "method": "Plane-wave PAW DFT, with a dipole correction, a 3×3 k-mesh and 0.15 eV of Gaussian smearing, from which the energies are extrapolated to none. r²SCAN+rVV10 (cutoff 570 eV) chose the structures. RPBE (510 eV) and PBEsol (510 eV) relaxed those again wherever they give a value, with no wider search. All are on r²SCAN+rVV10's lattice. In the DFT code each final energy had a search for lower electronic states with collinear spins, which doesn't try every magnetic order. There is no spin–orbit, zero-point or thermal term, and no vibrations were calculated. The free atom is in each method's lowest state, which needn't be the real atom's.", "search": "The learned potentials PET-MAD-S v1.6.0 and PET-OMat-S v1.0.0 (with D3) and a third one relaxed 370 random, grown and altered starts, and any that split or came within 4.3 Å of its periodic image was dropped. r²SCAN+rVV10 at 450 eV on a 2×2 k-mesh shifted off Γ began to relax 9 of their low structures, and went on with 2, of which 2 had the full settings. A potential also chose some of the relaxations' steps, but every structure here ends on DFT's own forces (at most 0.06 eV/Å, or 0.08 in the other relaxed methods).", "definitions": "A cluster is heaped if an atom sits on top of others, or stands over 1.2 Å above one and clearly further from the slab, so an upright one counts. Any other is called flat, and can be tilted, puckered or even three-dimensional. Either may be a saddle. One under which a bond of the slab has parted counts apart, as reacted. Reactions, alloying and defects weren't searched for. But for their difference, the energies are of the lower of flat and heaped, and a positive binding is a gain.", "known_errors": "This method missed our own marks against measurements. In r²SCAN+rVV10, dimers' binding on metals had a median error of 47% (0.09 eV; always guessing the measured median gives 34%), too strong in 6 of 14, with the right sign in 10 of 11 changes over 0.1 eV. Lone atoms' binding, nearly all on metals, had a median error of 26% (0.53 eV; always guessing the measured median gives 15%), too strong in 21 of 26, with the right sign in 48 of 62 changes over 0.1 eV. Whether the flat cluster of six is the lower gave the observed wetting in 50 of 59 pairs, and wrongly said 'wets' in 9 and 'does not wet' in 0, while guessing that metals alone are wetted gets 50. No nitride, silica or passivated face was among these. A search of twice the effort from another seed, on 25 random pairs of this sort, ended over 0.1 eV lower for 8 of 129 structures and as much higher for 1 (by at most 1.2 eV, or 11% of that one's binding against free atoms). It found 6 forms that the first hadn't, and missed 3. With a denser mesh (and a metal one layer thicker) or a wider sheet, the binding per atom of 12 clusters of four against free atoms moved by at most 0.09 eV (2%). Heaped less flat moved by at most 0.11 eV (10% of its mean size), but for one case whose new search missed the lowest heap, by 2.0 eV.", "doubts": ["Bulk Pd is magnetic in r²SCAN+rVV10 and RPBE, which the real metal isn't.", "Some of these results are doubtful; see the notes after them."], "energies_eV": {"binding per atom, against lone adatoms": {"r²SCAN+rVV10": 0.13, "RPBE": 0.08, "PBEsol": 0.15}, "binding of the last atom, against a lone adatom": {"r²SCAN+rVV10": 0.26, "RPBE": 0.17, "PBEsol": 0.28}, "energy per atom over the bulk metal": {"r²SCAN+rVV10": 0.08, "RPBE": -0.06, "PBEsol": 0.1}, "binding per atom, against free atoms": {"r²SCAN+rVV10": 4.36, "RPBE": 3.15, "PBEsol": 4.35}}, "agreement_on_the_sign": {"binding per atom, against lone adatoms": "all 3 methods agree"}, "forms_not_found": {"heaped": "The potentials' search gave no heaped structure, so DFT tried none."}, "reacted_over_the_lowest_intact_in_r²SCAN+rVV10_eV": -0.29, "structures_in_r²SCAN+rVV10": {"surface_cell_ang": [[10.95, 0.0], [-3.65, 10.32]], "flat": {"shape": "a line", "raised_atoms": 0, "distances_between_neighbours_ang": [2.78, 2.81], "each_atom's_nearest_in_the_slab_ang": ["W 2.59, W 2.63, W 2.67, O 2.86", "W 2.63, W 2.66, W 2.67, O 2.93", "W 2.62, W 2.63, W 2.66, O 2.95, O 2.97"], "heights_over_the_clean_slab's_highest_atom_but_H_ang": [0.85, 0.93, 0.9], "largest_move_of_a_slab_atom_but_H_ang": 0.14, "bader_charge_e": -0.9, "atoms'_Hirshfeld_moments_muB": [0.0, 0.0, 0.0], "moment_of_the_cell_muB": 0.0, "work_function_eV": 4.44, "binding_within_the_cluster_lifted_off_and_frozen_eV": 2.32, "binding_of_that_frozen_cluster_to_the_slab_eV": 10.75, "distance_to_its_periodic_image_ang": 5.4, "atoms_from_its_middle_ang": ["Pd -0.96 2.63 -0.04", "Pd -0.01 -0.02 0.04", "Pd 0.97 -2.62 0.01"], "nearest_slab_atoms_ang": ["W -0.44 4.17 -2.06", "W 1.38 -0.99 -2.01", "W 0.48 1.55 -2.01", "W -2.21 1.41 -2.00", "W 2.30 -3.62 -2.03", "W -0.37 -3.74 -2.00", "W -1.30 -1.16 -2.00", "O -3.68 2.34 -0.88", "O -2.79 -0.26 -0.87", "O 3.77 -2.77 -0.88", "O -1.86 -2.84 -0.88", "O 2.91 -0.16 -0.86", "O 1.98 2.43 -0.87", "O 1.03 4.99 -0.87", "W -3.08 4.01 -2.00"]}, "reacted": {"shape": "planar", "distances_between_neighbours_ang": [2.77, 2.85, 2.98], "each_atom's_nearest_in_the_slab_ang": ["W 2.53, W 2.64, W 2.76", "W 2.62, W 2.63, W 2.71", "W 2.53, O 2.65, W 2.72, W 2.75"], "heights_over_the_clean_slab's_highest_atom_but_H_ang": [0.81, 0.9, 0.83], "slab_bonds_parted": {"O–W": 4}, "largest_move_of_a_slab_atom_but_H_ang": 2.68, "bader_charge_e": -1.02, "atoms'_Hirshfeld_moments_muB": [0.0, 0.0, 0.0], "moment_of_the_cell_muB": 0.0, "work_function_eV": 4.61, "distance_to_its_periodic_image_ang": 8.1, "atoms_from_its_middle_ang": ["Pd 0.16 1.71 -0.04", "Pd 1.30 -0.91 0.06", "Pd -1.46 -0.80 -0.02"], "nearest_slab_atoms_ang": ["W -0.83 0.56 -2.06", "W 1.87 0.69 -1.95", "W 0.05 -2.07 -1.94", "W 0.95 3.26 -2.01", "O -3.97 -1.20 -0.80", "W 2.76 -1.92 -2.00", "W -2.70 -2.07 -2.08", "O 4.20 -1.11 -0.80", "W -1.69 3.10 -2.06", "W -3.52 0.50 -1.98", "O 3.33 1.56 -0.78", "O -0.38 -3.79 -0.81", "O 2.37 4.08 -0.81"]}}, "lone_adatom": {"binding_against_the_free_atom_eV": {"r²SCAN+rVV10": 4.22, "RPBE": 3.07, "PBEsol": 4.2}, "in_r²SCAN+rVV10": {"each_atom's_nearest_in_the_slab_ang": ["W 2.56, W 2.63, W 2.68, O 2.86"], "heights_over_the_clean_slab's_highest_atom_but_H_ang": [0.83], "largest_move_of_a_slab_atom_but_H_ang": 0.1, "bader_charge_e": -0.29, "atoms'_Hirshfeld_moments_muB": [0.0], "moment_of_the_cell_muB": 0.0, "work_function_eV": 4.75}}, "free_atom's_unpaired_electrons": {"r²SCAN+rVV10": 0.0, "RPBE": 0.0, "PBEsol": 0.0}, "bulk_metal_cohesive_energy_eV": {"r²SCAN+rVV10": 4.44, "RPBE": 3.09, "PBEsol": 4.44}, "clean_slab_in_r²SCAN+rVV10": {"work_function_eV": 5.13}, "other_runs": "Those of the lone adatom, the clean slab and the other references are in this pair's record of two atoms, and each smaller cluster's in its own.", "notes_on_the_results": {"doubts": ["With 3 Pd a reacted structure lies lower in r²SCAN+rVV10, so the intact ones that the energies use are only metastable."]}, "run_times": ["relaxations with a learned potential, and not DFT, 3 runs (75 atoms): 1 to 12 s each on one shared H100.", "search for a cluster's structures on the learned potential PET-MAD-S v1.6.0 (75 atoms): 221 s on 8 vCPUs (Intel Xeon).", "search for a cluster's structures on the learned potential PET-OMat-S v1.0.0 (75 atoms): 435 s on 8 vCPUs (AMD EPYC).", "r²SCAN+rVV10 points of a first look at a cluster, in the DFT code, 4 runs (75 atoms): 10 to 16 s each on one H100.", "r²SCAN+rVV10 points of a first look at a cluster (first steps chosen on PET-MAD-S v1.6.0, corrected to them), in the DFT code, 2 runs (75 atoms): 19 s each on one H100.", "r²SCAN+rVV10 points of a first look at a cluster (first steps chosen on PET-OMat-S v1.0.0, corrected to them), in the DFT code, 3 runs (75 atoms): 17 to 23 s each on one H100.", "r²SCAN+rVV10 points that relax a cluster (first steps chosen on PET-OMat-S v1.0.0, corrected to them), in the DFT code (75 atoms): 31 s on one H100.", "r²SCAN+rVV10 points that relax a cluster, with the search for lower states (first steps chosen on PET-MAD-S v1.6.0, corrected to them), in the DFT code (75 atoms): 56 s on one H100.", "r²SCAN+rVV10 points that relax a cluster, with the search for lower states (first steps chosen on PET-OMat-S v1.0.0, corrected to them), in the DFT code (75 atoms): 65 s on one H100.", "RPBE points that relax a cluster, with the search for lower states (first steps chosen on PET-MAD-S v1.6.0, corrected to them), in the DFT code (75 atoms): 35 s on one H100.", "PBEsol points that relax a cluster, with the search for lower states (first steps chosen on PET-MAD-S v1.6.0, corrected to them), in the DFT code (75 atoms): 39 s on one H100.", "r²SCAN+rVV10 single points of a cluster lifted off its slab, with the search for lower states, in the DFT code (3 atoms): 12 s on one H100."]}